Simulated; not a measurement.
{"kind": "the pinning of a ferroelectric domain wall by a point defect", "material": "PbTiO₃", "phase": "the tetragonal perovskite (P4mm), whose non-polar parent is cubic", "condition": "on its own relaxed lattice", "wall": "head-to-tail 90° wall on (101)", "defect": "Mg in place of Ti paired with a vacancy of O, neutral", "site": "at (0.5, 0.5, 0.5) and (0.5, 0.5, 1) of the non-polar parent's cell", "method": "Plane-wave PAW DFT at 0 K, with no applied field and no zero-point energy, in the DFT code, whose builds are named with the runs below. The main method is r²SCAN+rVV10, on whose forces the structures were relaxed. The periodic cell has 260 sites and two walls, and is 37 Å long. Its vectors are held at the clean cell's for each place. The defect repeats every 9.6 Å along the wall, one to 89 Å², and every energy is for that area. One wall was put at 7 places, 1.4 Å apart. At each, the defect began on its own site, wherever the switching had carried that, and its diffusion wasn't searched. Deep in a domain the defect lies 10.7 Å or more from either wall. Each time DFT relaxed it, the learned potential PET-MAD then relaxed 11 shaken copies, and DFT tried the lowest other forms that it found, and those from the wall's other places, if any. These walls slide easily, so each was held in place by one weighted sum of the polar shifts about it, with steps that PET-MAD proposed, and the barriers are read from those seven energies, which makes them lower bounds. At the lowest place the wall was then let go. The values in r²SCAN, PBEsol, LDA and HSE06 are single points on the main method's structures, which tend to agree better than separate relaxations would. In one test such points' barriers in the LDA and HSE06 changed by 15 mJ/m² with the cell's length, which is more than this wall's whole barrier, so those aren't given. The DFT code's energies are on a shifted 2×2×1 k-mesh, at a cutoff of 540 eV (510 in HSE06). Its search for lower electronic states was on for each of those points, which were closed shells, without spin.", "no_result": "One of the defect's relaxations didn't converge.", "run_times": ["r²SCAN+rVV10 relaxation of the unit cell, with starts or steps proposed by the learned potential PET-MAD, and its Berry phases (5 atoms): 31 s on 8 vCPUs (AMD EPYC).", "r²SCAN+rVV10 relaxations and elastic bands of a clean wall in the DFT code, with starts or steps proposed by the learned potential PET-MAD (65 atoms): 1,743 s on 8 vCPUs (AMD EPYC).", "r²SCAN+rVV10 single points, with a search for lower electronic states (65 atoms): 338 s on 8 vCPUs (AMD EPYC).", "r²SCAN+rVV10 relaxations of the clean wall in the defect's cell, in the DFT code, with starts or steps proposed by the learned potential PET-MAD (260 atoms): 1,475 s on 32 vCPUs (AMD EPYC).", "r²SCAN+rVV10 relaxations of the defect with the wall at one place, in the DFT code, with starts or steps proposed by the learned potential PET-MAD, 10 runs (259 atoms): 207 to 4,230 s each on 16 vCPUs (AMD EPYC, Intel Xeon).", "r²SCAN+rVV10 relaxations, where the defect's forms at the wall's places differed, from each other's: 8 s on 16 vCPUs (AMD EPYC).", "r²SCAN+rVV10 single points, with a search for lower electronic states, 2 runs (259 to 260 atoms): 1,454 to 6,504 s each on 16 vCPUs (AMD EPYC, Intel Xeon).", "r²SCAN single points, with a search for lower electronic states, 2 runs (259 to 260 atoms): 1,357 to 6,873 s each on 16 vCPUs (AMD EPYC, Intel Xeon).", "PBEsol single points, with a search for lower electronic states, 2 runs (259 to 260 atoms): 357 to 947 s each on 16 vCPUs (AMD EPYC, Intel Xeon).", "LDA single points, with a search for lower electronic states, 2 runs (259 to 260 atoms): 306 to 659 s each on 16 vCPUs (AMD EPYC).", "HSE06 single points, with a search for lower electronic states (260 atoms): 188 s on one H200.", "HSE06 single points, with a search for lower electronic states (259 atoms): 344 s on one H100."]}